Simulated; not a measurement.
{"material": "amorphous Si₆₂Al₃₈ oxynitride with 29% N", "family": "silicate, aluminate and oxynitride glasses", "design": {"Al": 38, "Mg": 0, "Sr": 0, "La": 0, "Y": 0, "Sc": 0, "Ta": 0, "Ti": 0, "nitrogen": 29}, "nominal_atomic_percent": {"Si": 24.02, "Al": 14.72, "O": 43.49, "N": 17.76}, "method": "One small cell of this glass, which a learned potential quenched from the melt. r²SCAN in the DFT code relaxed the atoms without spin, in a cell whose volume the potential had set, and HSE06 was run on the result. A gap lies between a cell's highest filled and lowest empty levels at Γ, so tail and defect states count. The formation energy is from the elements' crystals and O₂ and N₂ molecules, with no correction. The quench is many orders of magnitude faster than any real melt's, and the glass has no hydrogen or pores, so a deposited film may be denser or lighter. This composition may crystallise, unmix or lose nitrogen when it is really melted.", "check_against_measurements": "None of these values has been checked against measurements.", "atoms_in_the_cell": {"Al": 11, "N": 15, "O": 34, "Si": 20}, "shows_crystalline_order": false, "formation_energy_ev_per_atom": -2.326, "r2scan_gap_ev": 3.622, "hse06_gap_ev": 4.577, "relaxation": {"converged": true, "steps": 7, "energy_change_ev": -0.135, "largest_force_left_ev_per_angstrom": 0.022}, "structure_from_the_learned_potential": {"cubic_cell_side_angstrom": 9.994, "positions_angstrom": {"Al": [[8.42, 7.497, 9.588], [6.534, 5.441, 0.202], [6.973, 6.337, 4.65], [8.179, 3.831, 7.004], [9.957, 9.949, 0.965], [4.408, 9.309, 7.489], [1.889, 7.653, 2.284], [3.176, 9.269, 0.307], [2.787, 5.902, 6.062], [0.291, 1.307, 7.983], [1.725, 0.26, 3.133]], "N": [[8.616, 5.584, 4.304], [2.316, 4.976, 9.977], [1.302, 3.74, 2.426], [5.482, 2.522, 2.228], [2.969, 2.359, 0.545], [6.578, 6.935, 6.378], [0.216, 7.128, 2.881], [1.527, 5.36, 4.78], [8.266, 3.044, 2.726], [5.072, 5.291, 1.389], [2.845, 7.369, 0.336], [0.083, 7.507, 5.777], [3.398, 0.151, 8.744], [7.952, 9.219, 5.319], [9.99, 3.173, 0.451]], "O": [[5.269, 5.252, 8.558], [6.434, 3.803, 6.888], [4.34, 0.095, 1.339], [1.599, 9.311, 1.445], [0.212, 1.192, 2.241], [1.731, 6.388, 7.538], [7.476, 4.1, 9.623], [2.737, 6.04, 2.461], [8.801, 8.562, 1.07], [8.582, 8.015, 7.813], [4.339, 7.583, 7.925], [9.964, 0.37, 9.362], [6.709, 6.988, 9.193], [0.183, 6.91, 9.168], [2.983, 1.447, 3.112], [7.219, 0.432, 2.877], [8.053, 6.272, 1.076], [4.42, 2.659, 8.215], [6.216, 9.411, 7.488], [5.421, 8.866, 4.113], [0.082, 0.229, 6.678], [8.839, 2.525, 8.098], [7.723, 1.68, 0.591], [3.836, 4.625, 6.548], [2.807, 8.688, 3.464], [3.789, 4.121, 3.567], [9.108, 5.331, 7.31], [3.704, 9.551, 5.901], [3.797, 7.004, 5.15], [0.487, 9.701, 4.19], [1.748, 2.272, 8.131], [8.423, 3.171, 5.403], [7.4, 7.691, 3.244], [6.375, 4.683, 3.835]], "Si": [[7.088, 1.878, 2.102], [4.964, 3.984, 7.472], [6.971, 9.223, 3.913], [7.304, 8.496, 6.748], [3.907, 8.531, 4.691], [5.684, 6.732, 7.864], [9.862, 6.765, 7.326], [1.803, 6.433, 9.215], [3.144, 1.82, 8.841], [3.504, 5.842, 0.964], [5.174, 4.161, 2.726], [8.04, 4.012, 4.108], [1.688, 3.526, 0.669], [0.152, 6.352, 4.457], [9.881, 2.804, 2.148], [8.49, 2.868, 9.692], [8.68, 7.28, 2.207], [9.734, 9.228, 5.498], [2.27, 4.7, 3.43], [3.966, 1.604, 1.82]]}}, "structure_relaxed_by_dft": {"cubic_cell_side_angstrom": 9.994, "positions_angstrom": {"Al": [[8.416, 7.518, 9.591], [6.524, 5.435, 0.173], [6.992, 6.342, 4.685], [8.181, 3.811, 6.991], [9.974, 9.976, 0.954], [4.389, 9.308, 7.499], [1.88, 7.674, 2.302], [3.199, 9.282, 0.31], [2.806, 5.893, 6.059], [0.301, 1.29, 7.969], [1.719, 0.282, 3.146]], "N": [[8.615, 5.58, 4.296], [2.313, 4.985, 9.981], [1.297, 3.753, 2.41], [5.483, 2.531, 2.229], [2.964, 2.332, 0.554], [6.571, 6.943, 6.38], [0.216, 7.106, 2.888], [1.53, 5.353, 4.782], [8.27, 3.057, 2.724], [5.065, 5.29, 1.388], [2.852, 7.379, 0.318], [0.085, 7.505, 5.778], [3.389, 0.154, 8.75], [7.949, 9.224, 5.334], [9.992, 3.163, 0.434]], "O": [[5.287, 5.244, 8.576], [6.438, 3.792, 6.886], [4.359, 0.107, 1.352], [1.603, 9.313, 1.456], [0.231, 1.219, 2.225], [1.731, 6.388, 7.536], [7.472, 4.085, 9.636], [2.716, 6.043, 2.454], [8.823, 8.566, 1.078], [8.58, 8.02, 7.807], [4.332, 7.561, 7.902], [9.959, 0.328, 9.334], [6.708, 7.003, 9.187], [0.168, 6.904, 9.15], [2.988, 1.452, 3.129], [7.216, 0.449, 2.886], [8.047, 6.287, 1.074], [4.419, 2.66, 8.236], [6.2, 9.4, 7.496], [5.423, 8.882, 4.145], [0.144, 0.236, 6.635], [8.839, 2.513, 8.096], [7.735, 1.673, 0.597], [3.87, 4.634, 6.552], [2.809, 8.694, 3.481], [3.781, 4.12, 3.561], [9.101, 5.328, 7.295], [3.67, 9.529, 5.921], [3.817, 6.984, 5.136], [0.443, 9.672, 4.133], [1.735, 2.286, 8.169], [8.432, 3.156, 5.387], [7.405, 7.707, 3.248], [6.374, 4.683, 3.847]], "Si": [[7.094, 1.895, 2.104], [4.972, 3.968, 7.489], [6.968, 9.238, 3.928], [7.285, 8.502, 6.747], [3.907, 8.527, 4.712], [5.675, 6.715, 7.854], [9.837, 6.765, 7.332], [1.797, 6.432, 9.21], [3.14, 1.818, 8.845], [3.493, 5.856, 0.967], [5.172, 4.168, 2.737], [8.042, 4.01, 4.113], [1.692, 3.511, 0.643], [0.155, 6.343, 4.469], [9.879, 2.824, 2.125], [8.499, 2.859, 9.681], [8.683, 7.287, 2.206], [9.737, 9.23, 5.479], [2.259, 4.695, 3.426], [3.953, 1.597, 1.84]]}}, "run_times": ["a learned potential's quench at 7 K/ps in LAMMPS, 4 melts to a run, 4 runs (400 atoms): 3,858 to 5,163 s each on 4 vCPUs (AMD EPYC).", "a learned potential's quench of 6 small cells in LAMMPS (80 atoms): 216 s on 4 vCPUs (AMD EPYC).", "r²SCAN relaxation, 6 runs (80 atoms): 24 to 56 s each on 16 vCPUs (Intel Xeon).", "r²SCAN single point, 6 runs (80 atoms): 7 to 13 s each on 16 vCPUs (Intel Xeon).", "HSE06 single point, 6 runs (80 atoms): 21 to 51 s each on 16 vCPUs (Intel Xeon)."]}